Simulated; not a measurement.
{"material": "P4/nmm PrSF(001) on P4/nmm ThOS(001)", "family": "junctions of semiconductors and insulators", "design": {"substrate": "ThOS", "film": "PrSF", "fit": 1}, "method": "One abrupt interface between two stoichiometric slabs in vacuum, at 0 K, with the film strained to the substrate. Indices are on the axes of each space group's standard setting. Each crystal was relaxed beforehand in r²SCAN+rVV10 in VASP. The learned potential PET-MAD ranked its faces and endings, and with D3 chose the arrangement, and but for magnetic metals and some other magnets set the film's thinning and inner displacements and each slab's far face, which DFT holds as they are. r²SCAN+rVV10 in our DFT code (PAW, 480 eV, dipole correction) relaxed up to 6 Å on each side of the interface, and the same atoms of each slab alone, for up to three pairs of endings. The values are those of the pair with the highest work of separation less the cost of its two cuts, which is the potential's less what the bare slabs gain in DFT. Band edges are those of the unstrained bulk crystals in HSE06, plus any spin–orbit shift from r²SCAN in VASP, lined up by the atoms' potentials in each slab's middle, and followed to the interface along any field there.", "check_against_measurements": {"summary": "The valence offsets were compared with published measurements on 103 pairs, whatever face was measured, and the conduction offsets on 40, many of them derived from measured gaps. They were 0.91 and 0.93 eV off (root mean square). Half of the valence offsets were within 0.38 eV, but 19 missed by over 1 eV, and the worst by 3.9 eV. Sorted afterwards, those with a face that is said to be made neutral by a partly filled plane, or with a warning of a field, did no better than predicting no change, and those with a gap of over 6 eV were about 1.2 eV off. The work and the dipole are unchecked. About a fifth of the library was added after this comparison: most of its magnets, ordered alloys and semimetals, every crystal of over 24 atoms, and those with Pr, Nd or a noble gas.", "properties": {"valence offset": {"bar": "missed, with a mean error in a change of 0.92 eV, against a bar of 0.35 and 1.76 for predicting no change", "least_change_taken_as_resolved": "0.95 eV"}, "conduction offset": {"bar": "missed, with a mean error in a change of 0.70 eV, against a bar of 0.35 and 1.42 for predicting no change", "least_change_taken_as_resolved": "0.95 eV"}}}, "warnings": ["The 4f electrons of Pr are held in the core, as for a trivalent atom, by pslibrary's PAW files with an added f projector that was set by agreement with VASP.", "In real PrSF, 4f levels can lie inside this gap, which may then be narrower, and neither code has them.", "Nothing tests how far the two crystals would react in time, or whether this interface could be grown. Other faces, endings or oxygen contents can give very different values."], "substrate": {"formula": "ThOS", "space_group": "P4/nmm", "lattice_lengths_A": [3.967, 3.967, 6.753], "face": "(001)", "cells_in_the_ending": 1, "outer_planes_before_relaxing": "S, Th at 1.1 Å, O₂ at 2.4 Å", "on_the_relaxed_bare_face": "each element's outermost atom lies at a depth of 0.0 Å for S, 1.2 Å for Th and 2.5 Å for O", "hse06_gap_eV": 1.85, "r2scan_rvv10_gap_without_spin_orbit_coupling_eV": 1.46, "spin_orbit_coupling_included": true, "bare_ionisation_energy_eV": 6.82, "bare_electron_affinity_eV": 4.98}, "film": {"formula": "PrSF", "space_group": "P4/nmm", "lattice_lengths_A": [3.972, 3.972, 6.928], "face": "(001)", "cells_in_the_ending": 1, "outer_planes_before_relaxing": "S, Pr at 0.8 Å, F₂ at 2.4 Å", "on_the_relaxed_bare_face": "each element's outermost atom lies at a depth of 0.0 Å for S, 0.9 Å for Pr and 2.5 Å for F", "note": "The lattice lengths are the unstrained crystal's, and the bare levels the strained film's.", "hse06_gap_eV": 2.08, "r2scan_rvv10_gap_without_spin_orbit_coupling_eV": 1.63, "spin_orbit_coupling_included": true, "bare_ionisation_energy_eV": 6.92, "bare_electron_affinity_eV": 4.84}, "fit": "1 cell of PrSF(001) on 1 of ThOS(001), with [010] along [100], in 15.7 Å² and 42 atoms; the film is strained by −0.1% and −0.1% in the plane and +0.2% along its normal", "values": {"valence_offset_eV": -0.38, "conduction_offset_eV": -0.15, "work_of_separation_J_per_m2": 1.5, "shortest_distance_across_A": 2.88, "interface_dipole_eV": -0.28, "alignment": "staggered (type II), with the lower conduction edge in PrSF and the higher valence edge in ThOS"}, "standard_errors": {}, "definitions": {"valence_offset_eV": "The film's valence edge less the substrate's.", "conduction_offset_eV": "The film's conduction edge less the substrate's.", "work_of_separation_J_per_m2": "The energy to part the interface into two relaxed slabs, with the film still strained.", "shortest_distance_across_A": "The shortest distance between an atom of the substrate and one of the film.", "interface_dipole_eV": "How far joining raises the film's levels against the substrate's, from where a common vacuum level puts them."}, "search": ["the learned potential PET-MAD, with D3's dispersion, relaxed 32 placings, and has a work of separation of 1.41 J/m² for this one", "ThOS ends, before relaxing and in one cell of its face, in S, Th at 1.1 Å, O₂ at 2.4 Å", "PrSF ends, before relaxing and in one cell of its face, in S, Pr at 0.8 Å, F₂ at 2.4 Å", "the potential has no spin, and was given La in place of Pr"], "other_endings": [], "bonding": "shortest distance across 2.88 Å (Pr–S, the film's atom first); contacts within 1.17 times their covalent radii and 0.7 Å of both atoms' shortest: Pr–S 6.4 per nm² at 2.88 Å, S–Th 6.4 per nm² at 3.04 Å", "structure": {"cell_A": [[3.967, 0.0, 0.0], [0.0, 3.967, 0.0], [0.0, 0.0, 60.48]], "symbols": "S Th O O Th S S Th O O Th S S Th O O Th S S Th O O Th S S Pr F F Pr S S Pr F F Pr S S Pr F F Pr S", "substrate_atoms": 24, "positions_from_the_learned_potential_A": [[1.98, 0.0, 7.13], [3.97, 1.98, 8.26], [0.0, 0.0, 9.59], [1.99, 1.98, 9.59], [1.98, 0.0, 10.93], [0.0, 1.98, 12.01], [1.98, 0.0, 13.89], [0.0, 1.98, 14.98], [0.0, 0.0, 16.33], [1.98, 1.98, 16.33], [1.98, 0.0, 17.68], [0.0, 1.98, 18.77], [1.98, 0.0, 20.64], [0.0, 1.98, 21.73], [0.0, 0.0, 23.08], [1.98, 1.98, 23.08], [1.98, 0.0, 24.43], [0.0, 1.98, 25.52], [1.98, 0.0, 27.4], [3.96, 1.98, 28.49], [0.0, 0.0, 29.82], [1.99, 1.98, 29.82], [1.98, 0.0, 31.17], [3.97, 1.99, 32.2], [3.96, 1.99, 53.35], [1.98, 0.0, 52.42], [0.0, 0.0, 50.78], [1.98, 1.99, 50.78], [3.96, 1.99, 49.15], [1.98, 0.0, 48.28], [3.96, 1.99, 46.2], [1.98, 0.0, 45.35], [3.96, 0.0, 43.77], [1.98, 1.99, 43.77], [3.96, 1.99, 42.18], [1.98, 0.0, 41.33], [3.96, 1.99, 39.26], [1.98, 0.0, 38.4], [0.0, 0.0, 36.75], [1.98, 1.99, 36.75], [3.96, 1.98, 35.14], [1.98, 0.0, 34.21]], "relaxed_positions_A": [[1.98, 0.0, 7.13], [3.97, 1.98, 8.26], [0.0, 0.0, 9.59], [1.99, 1.98, 9.59], [1.98, 0.0, 10.93], [0.0, 1.98, 12.01], [1.98, 0.0, 13.89], [0.0, 1.98, 14.98], [0.0, 0.0, 16.33], [1.98, 1.98, 16.33], [1.98, 0.0, 17.68], [0.0, 1.98, 18.77], [1.98, 0.0, 20.64], [0.0, 1.98, 21.73], [0.0, 0.0, 23.08], [1.98, 1.98, 23.08], [1.98, 0.0, 24.43], [0.0, 1.98, 25.52], [1.98, 0.0, 27.4], [3.97, 1.98, 28.48], [-0.0, 0.0, 29.83], [1.98, 1.98, 29.83], [1.98, 0.0, 31.19], [3.97, 1.98, 32.24], [3.97, 1.99, 53.24], [1.98, 0.0, 52.3], [0.0, 0.0, 50.66], [1.99, 1.98, 50.66], [3.97, 1.98, 49.03], [1.98, 0.0, 48.16], [3.97, 1.99, 46.08], [1.98, 0.0, 45.23], [3.97, 0.0, 43.65], [1.98, 1.99, 43.65], [3.97, 1.99, 42.06], [1.98, 0.0, 41.22], [3.97, 1.99, 39.14], [1.98, 0.0, 38.29], [-0.0, 0.0, 36.7], [1.98, 1.98, 36.7], [3.97, 1.98, 35.12], [1.98, 0.0, 34.23]], "largest_force_eV_per_A": 0.018}, "run_times": ["structure search with the learned potential PET-MAD and D3 (42 atoms): 101 s on 16 vCPUs (AMD EPYC).", "r²SCAN+rVV10 potentials and edges of a bulk crystal in our DFT code, 2 runs (6 atoms): 6 to 9 s each on 16 vCPUs (Intel Xeon).", "HSE06 band edges of a bulk crystal in our DFT code (6 atoms): 6 s on 16 vCPUs (AMD EPYC).", "HSE06 band edges of a bulk crystal in our DFT code (6 atoms): 21 s on 16 vCPUs (Intel Xeon).", "r²SCAN+rVV10 relaxation of a slab in our DFT code, 3 runs (18 to 42 atoms): 20 to 101 s each on 16 vCPUs (AMD EPYC, Intel Xeon).", "r²SCAN+rVV10 single point of a slab in our DFT code, 3 runs (18 to 42 atoms): 13 to 64 s each on 16 vCPUs (AMD EPYC, Intel Xeon)."]}